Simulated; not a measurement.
{"series": "Paramagnetic pairs with Ga on a site of Si in 4H-SiC, at the charge -1", "what_changes": "its partner (a small v is a vacancy)", "about": "These values are gathered from the members' own records, and the series may have further members that aren't given here. A pair of members is compared in the methods that have both. The methods disagree on it if two put it in opposite orders, each by more than any stated margin, and it's otherwise too close to tell if one is within that margin. Signs are counted likewise. A percentage is null where the mean size is within the margin. Agreement between methods doesn't show that they're right.", "quantities": [{"quantity": "the principal hyperfine coupling of ¹³C, for the shell and along the axis where it's largest in HSE06, in MHz", "methods_and_checks": ["These are calculated by DFT in VASP, in HSE06, a dielectric-dependent PBE0, r²SCAN and PBEsol, all at HSE06's static structure, with no spin–orbit coupling. Even in the hybrids, a small isotropic part can be off by tens of per cent or more for that reason, as each record's tests on radicals show. Each cell has one k-point. For the same spin density a coupling goes as 1/S. Against measured couplings, HSE06's median error in size was 7% for nuclei other than transition-metal guests' own, which passed our check, and 39% for those, which missed it: d³ and d⁵ ions were too small, and the d⁷ and d⁸ ions of Co, Ni and Cu too large."], "members": [{"member": "B_C, S = 1/2", "note": "on the hexagonal site of Si and the quasi-cubic site of C", "HSE06": 26.6, "DD-PBE0": 25.5, "r²SCAN": 31.1, "PBEsol": 23.4}, {"member": "B_Si, S = 1/2", "note": "on the hexagonal site of Si and the hexagonal site of Si", "HSE06": 111.0, "DD-PBE0": 98.5, "r²SCAN": 125.0, "PBEsol": 72.8}, {"member": "Cl_C, S = 1/2", "note": "on the hexagonal site of C and the hexagonal site of Si. In PBEsol this coupling differs between the one k-point and a mesh by 21% of the larger.", "HSE06": 28.3, "DD-PBE0": 26.5, "r²SCAN": 32.4, "PBEsol": 20.6}, {"member": "F_i, S = 1/2", "note": "on the hexagonal site of Si; never the lowest charge", "HSE06": 176.0, "DD-PBE0": 165.0, "r²SCAN": 225.0, "PBEsol": 140.0}, {"member": "Ga_Si, S = 1/2", "note": "on the hexagonal site of Si and the hexagonal site of Si", "HSE06": 96.9, "DD-PBE0": 83.7, "r²SCAN": 103.0, "PBEsol": 59.3}, {"member": "H_i, S = 1/2", "note": "on the quasi-cubic site of Si; never the lowest charge", "HSE06": 38.8, "DD-PBE0": 37.3, "r²SCAN": 42.8, "PBEsol": 33.7}, {"member": "Mg_Si, S = 1", "note": "on the hexagonal site of Si and the quasi-cubic site of Si; another state is close", "HSE06": 75.7, "DD-PBE0": 68.7, "r²SCAN": 94.2, "PBEsol": 55.2}, {"member": "Sc_Si, S = 1/2", "note": "on the hexagonal site of Si and the quasi-cubic site of Si", "HSE06": 162.0, "DD-PBE0": 145.0, "r²SCAN": 194.0, "PBEsol": 110.0}, {"member": "V_Si, S = 1/2", "note": "on the hexagonal site of Si and the quasi-cubic site of Si", "HSE06": -27.6, "DD-PBE0": -25.0, "r²SCAN": -26.3, "PBEsol": -21.9}], "agreement": {"margin": 1.0, "all methods": {"on_each_member's_sign": {"agree": 9, "disagree": 0}, "on_each_pair's_order": {"agree": 35, "disagree": 1}}, "DD-PBE0 against HSE06": {"on_each_member's_sign": {"agree": 9, "disagree": 0}, "on_each_pair's_order": {"agree": 35, "disagree": 0, "too_close_to_tell": 1}, "mean_difference": -6.94, "mean_absolute_difference_as_percent_of_the_mean_size": 9.1, "mean_absolute_difference_in_changes_between_members_as_percent_of_their_mean_size": 10.1}, "r²SCAN against HSE06": {"on_each_member's_sign": {"agree": 9, "disagree": 0}, "on_each_pair's_order": {"agree": 36, "disagree": 0}, "mean_difference": 14.8, "mean_absolute_difference_as_percent_of_the_mean_size": 18.0, "mean_absolute_difference_in_changes_between_members_as_percent_of_their_mean_size": 21.7}, "PBEsol against HSE06": {"on_each_member's_sign": {"agree": 9, "disagree": 0}, "on_each_pair's_order": {"agree": 35, "disagree": 1}, "mean_difference": -21.6, "mean_absolute_difference_as_percent_of_the_mean_size": 27.7, "mean_absolute_difference_in_changes_between_members_as_percent_of_their_mean_size": 29.7}}}, {"quantity": "the principal hyperfine coupling of ²⁹Si, for the shell and along the axis where it's largest in HSE06, in MHz", "methods_and_checks": ["These are calculated by DFT in VASP, in HSE06, a dielectric-dependent PBE0, r²SCAN and PBEsol, all at HSE06's static structure, with no spin–orbit coupling. Even in the hybrids, a small isotropic part can be off by tens of per cent or more for that reason, as each record's tests on radicals show. Each cell has one k-point. For the same spin density a coupling goes as 1/S. Against measured couplings, HSE06's median error in size was 7% for nuclei other than transition-metal guests' own, which passed our check, and 39% for those, which missed it: d³ and d⁵ ions were too small, and the d⁷ and d⁸ ions of Co, Ni and Cu too large."], "members": [{"member": "B_C, S = 1/2", "note": "on the hexagonal site of Si and the quasi-cubic site of C", "HSE06": 22.8, "DD-PBE0": 20.7, "r²SCAN": 21.5, "PBEsol": 15.8}, {"member": "B_Si, S = 1/2", "note": "on the hexagonal site of Si and the hexagonal site of Si. In PBEsol this coupling differs between the one k-point and a mesh by 12% of the larger.", "HSE06": 26.6, "DD-PBE0": 22.7, "r²SCAN": 23.1, "PBEsol": 14.1}, {"member": "Cl_C, S = 1/2", "note": "on the hexagonal site of C and the hexagonal site of Si", "HSE06": -194.0, "DD-PBE0": -179.0, "r²SCAN": -204.0, "PBEsol": -144.0}, {"member": "F_i, S = 1/2", "note": "on the hexagonal site of Si; never the lowest charge", "HSE06": 31.5, "DD-PBE0": 28.3, "r²SCAN": 30.5, "PBEsol": 20.8}, {"member": "Ga_Si, S = 1/2", "note": "on the hexagonal site of Si and the hexagonal site of Si", "HSE06": 22.6, "DD-PBE0": 19.2, "r²SCAN": 19.6, "PBEsol": 12.5}, {"member": "H_i, S = 1/2", "note": "on the quasi-cubic site of Si; never the lowest charge", "HSE06": -40.9, "DD-PBE0": -40.5, "r²SCAN": -44.2, "PBEsol": -39.8}, {"member": "Mg_Si, S = 1", "note": "on the hexagonal site of Si and the quasi-cubic site of Si; another state is close. In PBEsol this coupling differs between the one k-point and a mesh by 10% of the larger.", "HSE06": 17.4, "DD-PBE0": 15.4, "r²SCAN": 16.2, "PBEsol": 11.3}, {"member": "Sc_Si, S = 1/2", "note": "on the hexagonal site of Si and the quasi-cubic site of Si", "HSE06": 29.4, "DD-PBE0": 25.3, "r²SCAN": 26.5, "PBEsol": 17.0}, {"member": "V_Si, S = 1/2", "note": "on the hexagonal site of Si and the quasi-cubic site of Si", "HSE06": -29.4, "DD-PBE0": -32.2, "r²SCAN": -36.1, "PBEsol": -40.7}], "agreement": {"margin": 1.0, "all methods": {"on_each_member's_sign": {"agree": 9, "disagree": 0}, "on_each_pair's_order": {"agree": 33, "disagree": 1, "too_close_to_tell": 2}}, "DD-PBE0 against HSE06": {"on_each_member's_sign": {"agree": 9, "disagree": 0}, "on_each_pair's_order": {"agree": 35, "disagree": 0, "too_close_to_tell": 1}, "mean_difference": -0.678, "mean_absolute_difference_as_percent_of_the_mean_size": 8.9, "mean_absolute_difference_in_changes_between_members_as_percent_of_their_mean_size": 7.6}, "r²SCAN against HSE06": {"on_each_member's_sign": {"agree": 9, "disagree": 0}, "on_each_pair's_order": {"agree": 35, "disagree": 0, "too_close_to_tell": 1}, "mean_difference": -3.66, "mean_absolute_difference_as_percent_of_the_mean_size": 7.9, "mean_absolute_difference_in_changes_between_members_as_percent_of_their_mean_size": 4.7}, "PBEsol against HSE06": {"on_each_member's_sign": {"agree": 9, "disagree": 0}, "on_each_pair's_order": {"agree": 33, "disagree": 1, "too_close_to_tell": 2}, "mean_difference": -2.11, "mean_absolute_difference_as_percent_of_the_mean_size": 29.2, "mean_absolute_difference_in_changes_between_members_as_percent_of_their_mean_size": 24.8}}}]}